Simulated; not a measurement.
{"material": "Fm-3m VH₂(111) on Pnma Sr₂Ge(001)", "family": "metals on semiconductors and insulators", "design": {"substrate": "Sr2Ge", "film": "VH2", "fit": 1}, "method": "One abrupt interface between two stoichiometric slabs in vacuum, at 0 K, with the film strained to the substrate. Indices are on the axes of each space group's standard setting. Each crystal was relaxed beforehand in r²SCAN+rVV10 in VASP. The learned potential PET-MAD ranked its faces and endings, and with D3 chose the arrangement, and but for magnetic metals and some other magnets set the film's thinning and inner displacements and each slab's far face, which DFT holds as they are. r²SCAN+rVV10 in our DFT code (PAW, 480 eV, dipole correction) relaxed up to 6 Å on each side of the interface, and the same atoms of each slab alone, for up to three pairs of endings. The values are those of the pair with the highest work of separation less the cost of its two cuts, which is the potential's less what the bare slabs gain in DFT. Band edges are those of the unstrained bulk crystals in HSE06, plus any spin–orbit shift from r²SCAN in VASP, lined up by the atoms' potentials in each slab's middle, and followed to the interface along any field there.", "check_against_measurements": {"summary": "The barriers were compared with published measurements on 249 pairs, whatever face was measured and with a pair's two barriers related by its measured gap, and were 0.45 eV off for electrons and 0.53 for holes (root mean square), with the largest misses on wide gaps. Their differences between two substrates under one metal beat predicting none, though for electrons only narrowly without the gaps of over 5 eV, but those between two metals on one substrate didn't: they were 0.44 eV off against 0.38, though 70% of those measured at 0.2 eV or more had the right sign. The works were compared with those of 62 pairs, mostly from liquid drops on ceramics or glass and then raised by 28% (the median by which the solid metals' calculated surface energies exceed their liquids' measured surface tensions), and were 0.76 J/m² too high on average, most of all on nitrides, SiC and diamond, and their differences were worse than predicting none (1.04 against 0.54 J/m²). The dipole is unchecked. Where two metals' barriers were calculated to differ by 0.65 eV or more, the measured difference was typically a third of that, so a ranking of metals is the calculation's, and may not hold in real contacts. The 25 electron barriers that were calculated at 0.6 eV or less, with 1.5 eV or more for holes, were 0.5 eV too low on average. About a fifth of the library was added after this comparison: most of its magnets, ordered alloys and semimetals, every crystal of over 24 atoms, and those with Pr, Nd or a noble gas. Eleven electron barriers with those metals, seven of them Cr's, were then 0.77 eV off, or 0.43 without Cr on BN, which was 2.2 eV too low. Three more were stopped unfinished.", "properties": {"electron barrier": {"bar": "missed, with an error in a change of substrate of 0.63 eV, against a bar of 0.40 and 1.31 for predicting no change", "least_change_taken_as_resolved": "0.65 eV"}, "hole barrier": {"bar": "missed, with an error in a change of substrate of 0.80 eV, against a bar of 0.40 and 1.71 for predicting no change", "least_change_taken_as_resolved": "0.8 eV"}}, "failed": {"a barrier's change between two metals on one substrate": "an error of 0.44 eV, against a bar of 0.40 and 0.38 for predicting no change", "work of separation": "an error in a change of 1.04 J/m², against a bar of 0.45 and 0.54 for predicting no change"}}, "known_limit": "Against measurements of liquid metals on crystals with a gap, this method's works of separation did worse than predicting no change. They are those of ideal, clean faces, and can be many times the measured ones, above all on diamond, SiC and nitrides.", "warnings": ["VH₂ is taken to have no magnetic order, and so has no spin here, whether or not r²SCAN would give it a moment.", "Nothing tests how far the two crystals would react in time, or whether this interface could be grown. Other faces, endings or oxygen contents can give very different values."], "substrate": {"formula": "Sr2Ge", "space_group": "Pnma", "lattice_lengths_A": [8.11, 5.14, 9.569], "face": "(001)", "cells_in_the_ending": 1, "outer_planes_before_relaxing": "Sr, SrGe at 0.8 Å, SrGe at 2.5 Å", "on_the_relaxed_bare_face": "each element's outermost atom lies at a depth of 0.0 Å for Sr and 0.8 Å for Ge", "hse06_gap_eV": 0.78, "r2scan_rvv10_gap_without_spin_orbit_coupling_eV": 0.64, "spin_orbit_coupling_included": true, "bare_ionisation_energy_eV": 2.68, "bare_electron_affinity_eV": 1.9}, "film": {"formula": "VH2", "space_group": "Fm-3m", "lattice_lengths_A": [4.182, 4.182, 4.182], "face": "(111)", "cells_in_the_ending": 1, "outer_planes_before_relaxing": "H, V at 0.6 Å, H at 1.2 Å, H at 2.4 Å", "on_the_relaxed_bare_face": "each element's outermost atom lies at a depth of 0.0 Å for H and 0.8 Å for V", "note": "The lattice lengths are the unstrained crystal's, and the bare levels the strained film's.", "bare_work_function_eV": 4.5}, "fit": "11 cells of VH₂(111) on 2 of Sr₂Ge(001), with [2-31] along [100], in 83.4 Å² and 192 atoms; the film is strained by +4.6% and −4.3% in the plane and +0.0% along its normal", "values": {"electron_barrier_eV": 0.37, "hole_barrier_eV": 0.41, "work_of_separation_J_per_m2": 1.04, "shortest_distance_across_A": 2.38, "interface_dipole_eV": 2.24}, "standard_errors": {}, "definitions": {"electron_barrier_eV": "The substrate's conduction edge less the Fermi level.", "hole_barrier_eV": "The Fermi level less the substrate's valence edge.", "work_of_separation_J_per_m2": "The energy to part the interface into two relaxed slabs, with the film still strained.", "shortest_distance_across_A": "The shortest distance between an atom of the substrate and one of the film.", "interface_dipole_eV": "How far joining raises the film's levels against the substrate's, from where a common vacuum level puts them."}, "search": ["the learned potential PET-MAD, with D3's dispersion, relaxed 32 placings, and has a work of separation of 1.18 J/m² for this one", "Sr₂Ge ends, before relaxing and in one cell of its face, in Sr, SrGe at 0.8 Å, SrGe at 2.5 Å", "VH₂ ends, before relaxing and in one cell of its face, in H, V at 0.6 Å, H at 1.2 Å, H at 2.4 Å"], "other_endings": [], "bonding": "shortest distance across 2.38 Å (H–Sr, the film's atom first); contacts within 1.17 times their covalent radii and 0.7 Å of both atoms' shortest: H–Sr 7.2 per nm² at 2.38–2.50 Å, V–Ge 3.6 per nm² at 2.88–3.12 Å, V–Sr 3.6 per nm² at 2.99–3.13 Å", "structure": {"cell_A": [[0.0, 8.11, 0.0], [-10.28, 0.0, 0.0], [0.0, 0.0, 46.08]], "symbols": "Sr Ge Sr Sr Ge Sr Sr Ge Sr Sr Ge Sr Sr Ge Sr Sr Ge Sr Sr Ge Sr Sr Ge Sr Sr Ge Sr Sr Ge Sr Sr Ge Sr Sr Ge Sr Sr Ge Sr Sr Ge Sr Sr Ge Sr Sr Ge Sr Sr Ge Sr Sr Ge Sr Sr Ge Sr Sr Ge Sr H V H H V H H V H H V H H V H H V H H V H H V H H V H H V H H V H H V H H V H H V H H V H H V H H V H H V H H V H H V H H V H H V H H V H H V H H V H H V H H V H H V H H V H H V H H V H H V H H V H H V H H V H H V H H V H H V H H V H H V H H V H H V H H V H H V H", "substrate_atoms": 60, "positions_from_the_learned_potential_A": [[-1.28, 3.68, 6.74], [-3.86, 2.04, 7.54], [-3.86, 7.03, 7.38], [-1.29, 1.11, 9.14], [-1.29, 6.03, 9.18], [-3.86, 3.96, 9.99], [-3.86, 7.96, 11.43], [-1.29, 2.06, 12.13], [-1.29, 5.29, 12.35], [-3.86, 2.82, 13.85], [-3.86, 6.05, 14.08], [-1.29, 0.15, 14.78], [-1.29, 4.21, 16.21], [-3.86, 2.0, 16.91], [-3.86, 6.88, 17.13], [-1.29, 1.23, 18.64], [-1.29, 6.11, 18.86], [-3.86, 3.9, 19.56], [-3.86, 7.96, 21.0], [-1.29, 2.06, 21.7], [-1.29, 5.29, 21.92], [-3.86, 2.82, 23.42], [-3.86, 6.05, 23.65], [-1.28, 0.17, 24.29], [-1.29, 4.04, 25.76], [-3.79, 1.92, 26.41], [-3.77, 6.97, 26.73], [-1.2, 1.02, 28.51], [-1.32, 5.83, 28.85], [-3.93, 4.08, 28.7], [-6.42, 3.68, 6.74], [-9.0, 2.04, 7.54], [-9.0, 7.03, 7.38], [-6.43, 1.11, 9.14], [-6.43, 6.03, 9.18], [-9.0, 3.96, 9.99], [-9.0, 7.96, 11.43], [-6.43, 2.06, 12.13], [-6.43, 5.29, 12.35], [-9.0, 2.82, 13.85], [-9.0, 6.05, 14.08], [-6.43, 0.15, 14.78], [-6.43, 4.21, 16.21], [-9.0, 2.0, 16.91], [-9.0, 6.88, 17.13], [-6.43, 1.23, 18.64], [-6.43, 6.11, 18.86], [-9.0, 3.9, 19.56], [-9.0, 7.96, 21.0], [-6.43, 2.06, 21.7], [-6.43, 5.29, 21.92], [-9.0, 2.82, 23.42], [-9.0, 6.05, 23.65], [-6.41, 0.12, 24.4], [-6.43, 4.18, 25.64], [-9.05, 1.92, 26.42], [-9.08, 6.94, 26.73], [-6.41, 1.06, 28.35], [-6.45, 6.03, 28.17], [-8.94, 4.01, 28.75], [-0.33, 0.43, 39.34], [-0.03, 6.83, 38.56], [-1.65, 7.34, 38.02], [-0.03, 6.83, 36.81], [-1.64, 7.34, 36.19], [-0.44, 0.47, 35.6], [-1.61, 7.33, 34.38], [-0.41, 0.45, 33.78], [-0.16, 6.88, 33.12], [-0.44, 0.45, 31.96], [-0.17, 6.88, 31.24], [-1.76, 7.56, 30.67], [-2.2, 2.64, 39.34], [-1.9, 0.93, 38.56], [-3.52, 1.44, 38.02], [-1.9, 0.93, 36.81], [-3.51, 1.44, 36.19], [-2.31, 2.68, 35.6], [-3.47, 1.43, 34.4], [-2.26, 2.7, 33.82], [-2.02, 0.98, 33.24], [-2.27, 2.74, 32.02], [-2.1, 1.04, 31.5], [-3.62, 1.49, 30.61], [-1.26, 5.59, 39.34], [-0.97, 3.88, 38.56], [-2.58, 4.39, 38.02], [-0.97, 3.88, 36.81], [-2.57, 4.39, 36.19], [-1.37, 5.63, 35.6], [-2.55, 4.41, 34.38], [-1.35, 5.63, 33.75], [-1.09, 3.92, 33.14], [-1.3, 5.63, 31.94], [-1.08, 3.94, 31.28], [-2.76, 4.31, 30.76], [-5.0, 1.91, 39.34], [-4.71, 0.19, 38.56], [-6.32, 0.7, 38.02], [-4.71, 0.2, 36.81], [-6.31, 0.7, 36.19], [-5.11, 1.95, 35.6], [-6.3, 0.67, 34.39], [-5.09, 1.92, 33.83], [-4.83, 0.22, 33.19], [-5.11, 1.87, 32.03], [-4.78, 0.2, 31.42], [-6.37, 0.74, 30.71], [-4.07, 4.86, 39.34], [-3.77, 3.14, 38.56], [-5.39, 3.65, 38.02], [-3.77, 3.15, 36.81], [-5.38, 3.65, 36.19], [-4.18, 4.89, 35.6], [-5.33, 3.65, 34.4], [-4.16, 4.92, 33.77], [-3.89, 3.19, 33.26], [-4.16, 4.91, 31.95], [-3.95, 3.11, 31.52], [-5.45, 3.59, 30.64], [-3.13, 7.81, 39.34], [-2.84, 6.09, 38.56], [-4.45, 6.6, 38.02], [-2.84, 6.09, 36.81], [-4.44, 6.6, 36.19], [-3.24, 7.84, 35.6], [-4.43, 6.6, 34.38], [-3.22, 7.82, 33.8], [-2.95, 6.14, 33.14], [-3.19, 7.81, 32.0], [-2.88, 6.14, 31.28], [-4.48, 6.64, 30.6], [-7.8, 1.17, 39.34], [-7.51, 7.56, 38.56], [-9.13, 8.07, 38.02], [-7.51, 7.57, 36.81], [-9.12, 8.08, 36.19], [-7.92, 1.21, 35.6], [-9.09, 8.07, 34.39], [-7.89, 1.19, 33.79], [-7.63, 7.61, 33.14], [-7.88, 1.16, 31.98], [-7.66, 7.55, 31.32], [-9.22, 0.03, 30.5], [-6.87, 4.12, 39.34], [-6.57, 2.4, 38.56], [-8.19, 2.91, 38.02], [-6.57, 2.41, 36.81], [-8.18, 2.92, 36.19], [-6.98, 4.16, 35.6], [-8.17, 2.9, 34.39], [-6.92, 4.15, 33.82], [-6.69, 2.43, 33.22], [-6.88, 4.14, 32.01], [-6.69, 2.44, 31.44], [-8.26, 2.93, 30.74], [-5.94, 7.07, 39.34], [-5.64, 5.35, 38.56], [-7.26, 5.86, 38.02], [-5.64, 5.36, 36.81], [-7.25, 5.86, 36.19], [-6.05, 7.11, 35.6], [-7.24, 5.86, 34.39], [-6.04, 7.08, 33.77], [-5.76, 5.39, 33.14], [-6.03, 7.09, 31.94], [-5.78, 5.43, 31.3], [-7.42, 5.81, 30.69], [-9.67, 3.38, 39.34], [-9.38, 1.67, 38.56], [-0.72, 2.18, 38.02], [-9.38, 1.67, 36.81], [-0.71, 2.18, 36.19], [-9.78, 3.42, 35.6], [-0.68, 2.15, 34.39], [-9.79, 3.4, 33.8], [-9.5, 1.7, 33.19], [-9.78, 3.39, 32.0], [-9.5, 1.68, 31.41], [-0.79, 2.21, 30.62], [-8.74, 6.33, 39.34], [-8.44, 4.62, 38.56], [-10.06, 5.12, 38.02], [-8.44, 4.62, 36.81], [-10.05, 5.13, 36.19], [-8.85, 6.37, 35.6], [-10.04, 5.13, 34.39], [-8.84, 6.38, 33.78], [-8.56, 4.64, 33.32], [-8.87, 6.38, 31.97], [-8.52, 4.66, 31.61], [-10.0, 5.09, 30.73]], "relaxed_positions_A": [[-1.28, 3.68, 6.74], [-3.86, 2.04, 7.54], [-3.86, 7.03, 7.38], [-1.29, 1.11, 9.14], [-1.29, 6.03, 9.18], [-3.86, 3.96, 9.99], [-3.86, 7.96, 11.43], [-1.29, 2.06, 12.13], [-1.29, 5.29, 12.35], [-3.86, 2.82, 13.85], [-3.86, 6.05, 14.08], [-1.29, 0.15, 14.78], [-1.29, 4.21, 16.21], [-3.86, 2.0, 16.91], [-3.86, 6.88, 17.13], [-1.29, 1.23, 18.64], [-1.29, 6.11, 18.86], [-3.86, 3.9, 19.56], [-3.86, 7.96, 21.0], [-1.29, 2.06, 21.7], [-1.29, 5.29, 21.92], [-3.86, 2.82, 23.42], [-3.86, 6.05, 23.65], [-1.29, 0.17, 24.3], [-1.3, 4.03, 25.79], [-3.82, 1.91, 26.39], [-3.78, 6.96, 26.76], [-1.3, 1.07, 28.5], [-1.33, 5.8, 28.87], [-3.98, 4.03, 28.68], [-6.42, 3.68, 6.74], [-9.0, 2.04, 7.54], [-9.0, 7.03, 7.38], [-6.43, 1.11, 9.14], [-6.43, 6.03, 9.18], [-9.0, 3.96, 9.99], [-9.0, 7.96, 11.43], [-6.43, 2.06, 12.13], [-6.43, 5.29, 12.35], [-9.0, 2.82, 13.85], [-9.0, 6.05, 14.08], [-6.43, 0.15, 14.78], [-6.43, 4.21, 16.21], [-9.0, 2.0, 16.91], [-9.0, 6.88, 17.13], [-6.43, 1.23, 18.64], [-6.43, 6.11, 18.86], [-9.0, 3.9, 19.56], [-9.0, 7.96, 21.0], [-6.43, 2.06, 21.7], [-6.43, 5.29, 21.92], [-9.0, 2.82, 23.42], [-9.0, 6.05, 23.65], [-6.42, 0.13, 24.39], [-6.45, 4.22, 25.63], [-9.08, 1.93, 26.41], [-9.11, 6.96, 26.77], [-6.48, 1.09, 28.31], [-6.46, 6.02, 28.18], [-8.9, 4.08, 28.72], [-0.35, 0.45, 39.37], [-0.05, 6.84, 38.59], [-1.67, 7.35, 38.05], [-0.05, 6.84, 36.84], [-1.66, 7.35, 36.22], [-0.46, 0.48, 35.63], [-1.63, 7.33, 34.41], [-0.42, 0.44, 33.82], [-0.16, 6.87, 33.13], [-0.39, 0.44, 31.99], [-0.15, 6.85, 31.27], [-1.72, 7.58, 30.65], [-2.22, 2.66, 39.37], [-1.92, 0.94, 38.59], [-3.54, 1.45, 38.05], [-1.92, 0.95, 36.84], [-3.53, 1.45, 36.22], [-2.33, 2.7, 35.63], [-3.49, 1.44, 34.43], [-2.28, 2.69, 33.84], [-2.02, 0.97, 33.28], [-2.25, 2.73, 32.03], [-2.02, 1.05, 31.54], [-3.55, 1.48, 30.6], [-1.29, 5.61, 39.37], [-0.99, 3.89, 38.59], [-2.61, 4.4, 38.05], [-0.99, 3.9, 36.84], [-2.6, 4.4, 36.22], [-1.4, 5.64, 35.63], [-2.56, 4.41, 34.41], [-1.36, 5.64, 33.77], [-1.09, 3.93, 33.16], [-1.3, 5.61, 31.93], [-1.05, 3.92, 31.34], [-2.74, 4.32, 30.75], [-5.02, 1.92, 39.37], [-4.73, 0.2, 38.59], [-6.35, 0.71, 38.05], [-4.73, 0.21, 36.84], [-6.34, 0.72, 36.22], [-5.13, 1.96, 35.63], [-6.31, 0.69, 34.41], [-5.1, 1.93, 33.85], [-4.85, 0.22, 33.22], [-5.08, 1.87, 32.04], [-4.73, 0.22, 31.46], [-6.36, 0.7, 30.7], [-4.09, 4.87, 39.37], [-3.79, 3.15, 38.59], [-5.41, 3.66, 38.05], [-3.79, 3.16, 36.84], [-5.4, 3.67, 36.22], [-4.2, 4.91, 35.63], [-5.36, 3.66, 34.42], [-4.16, 4.92, 33.8], [-3.9, 3.2, 33.28], [-4.13, 4.9, 31.97], [-3.92, 3.1, 31.54], [-5.44, 3.61, 30.62], [-3.15, 7.82, 39.37], [-2.86, 6.1, 38.59], [-4.48, 6.61, 38.05], [-2.86, 6.11, 36.84], [-4.47, 6.61, 36.22], [-3.27, 7.86, 35.63], [-4.44, 6.61, 34.41], [-3.24, 7.83, 33.8], [-2.95, 6.14, 33.13], [-3.14, 7.83, 32.0], [-2.88, 6.16, 31.29], [-4.47, 6.66, 30.56], [-7.83, 1.18, 39.37], [-7.53, 7.58, 38.59], [-9.15, 8.09, 38.05], [-7.53, 7.58, 36.84], [-9.14, 8.09, 36.22], [-7.94, 1.22, 35.63], [-9.1, 8.08, 34.41], [-7.91, 1.2, 33.81], [-7.64, 7.6, 33.16], [-7.84, 1.12, 31.99], [-7.63, 7.49, 31.37], [-9.19, -0.02, 30.5], [-6.89, 4.13, 39.37], [-6.6, 2.42, 38.59], [-8.21, 2.93, 38.05], [-6.6, 2.42, 36.84], [-8.2, 2.93, 36.22], [-7.0, 4.17, 35.63], [-8.18, 2.9, 34.42], [-6.97, 4.15, 33.82], [-6.69, 2.43, 33.22], [-6.81, 4.11, 32.01], [-6.66, 2.41, 31.45], [-8.21, 2.88, 30.66], [-5.96, 7.08, 39.37], [-5.66, 5.36, 38.59], [-7.28, 5.87, 38.05], [-5.66, 5.37, 36.84], [-7.27, 5.88, 36.22], [-6.07, 7.12, 35.63], [-7.24, 5.87, 34.41], [-6.04, 7.08, 33.79], [-5.75, 5.4, 33.16], [-5.99, 7.1, 31.95], [-5.75, 5.43, 31.32], [-7.42, 5.76, 30.69], [-9.7, 3.39, 39.37], [-9.4, 1.68, 38.59], [-0.74, 2.19, 38.05], [-9.4, 1.68, 36.84], [-0.73, 2.19, 36.22], [-9.81, 3.43, 35.63], [-0.7, 2.15, 34.42], [-9.8, 3.4, 33.84], [-9.51, 1.69, 33.21], [-9.75, 3.35, 32.02], [-9.43, 1.66, 31.43], [-0.74, 2.19, 30.62], [-8.76, 6.34, 39.37], [-8.47, 4.63, 38.59], [-10.08, 5.14, 38.05], [-8.47, 4.63, 36.84], [-10.07, 5.14, 36.22], [-8.87, 6.38, 35.63], [-10.06, 5.13, 34.41], [-8.84, 6.38, 33.81], [-8.6, 4.66, 33.35], [-8.85, 6.31, 31.99], [-8.44, 4.55, 31.64], [-9.96, 5.06, 30.76]], "largest_force_eV_per_A": 0.068}, "run_times": ["structure search with the learned potential PET-MAD and D3 (192 atoms): 344 s on 16 vCPUs (AMD EPYC).", "r²SCAN+rVV10 potentials and edges of a bulk crystal in our DFT code (12 atoms): 7 s on 16 vCPUs (AMD EPYC).", "HSE06 band edges of a bulk crystal in our DFT code (12 atoms): 15 s on 16 vCPUs (Intel Xeon).", "r²SCAN+rVV10 relaxation of a slab in our DFT code, 3 runs (60 to 192 atoms): 44 to 429 s each on 16 vCPUs (AMD EPYC, Intel Xeon).", "r²SCAN+rVV10 single point of a slab in our DFT code, 3 runs (60 to 192 atoms): 169 to 723 s each on 16 vCPUs (Intel Xeon)."]}